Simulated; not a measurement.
{"property": "nucleation of a metal on a surface: a small cluster, flat against heaped", "metal": "Mo", "atoms": 4, "substrate": "bare WC(0001), ending in W", "series": ["Mo clusters on bare WC(0001), ending in W, by the number of atoms", "Clusters of 4 atoms on bare WC(0001), ending in W, by the metal", "Clusters of 4 Mo atoms, by the substrate"], "slab": "The slab was cut from the bulk crystal, with 7 atomic layers, and W outermost on both sides. The lowest 3 are held at the bulk's places. Its cell has 84 atoms.", "method": "Plane-wave PAW DFT, with a dipole correction, a 3×3 k-mesh and 0.15 eV of Gaussian smearing, from which the energies are extrapolated to none. r²SCAN+rVV10 (cutoff 450 eV) chose the structures. RPBE (420 eV) and PBEsol (420 eV) relaxed those again wherever they give a value, with no wider search. All are on r²SCAN+rVV10's lattice. In the DFT code each final energy had a search for lower electronic states with collinear spins, which doesn't try every magnetic order. There is no spin–orbit, zero-point or thermal term, and no vibrations were calculated. The free atom is in each method's lowest state, which needn't be the real atom's.", "search": "The learned potentials PET-MAD-S v1.6.0 and PET-OMat-S v1.0.0 (with D3) and a third one relaxed 466 random, grown and altered starts, and any that split or came within 4.3 Å of its periodic image was dropped. r²SCAN+rVV10 at 450 eV on a 2×2 k-mesh shifted off Γ began to relax 15 of their low structures, and went on with 4, of which 3 had the full settings. A potential also chose some of the relaxations' steps, but every structure here ends on DFT's own forces (at most 0.06 eV/Å, or 0.08 in the other relaxed methods).", "definitions": "A cluster is heaped if an atom sits on top of others, or stands over 1.2 Å above one and clearly further from the slab, so an upright one counts. Any other is called flat, and can be tilted, puckered or even three-dimensional. Either may be a saddle. One under which a bond of the slab has parted counts apart, as reacted. Reactions, alloying and defects weren't searched for. But for their difference, the energies are of the lower of flat and heaped, and a positive binding is a gain.", "known_errors": "This method missed our own marks against measurements. In r²SCAN+rVV10, dimers' binding on metals had a median error of 47% (0.09 eV; always guessing the measured median gives 34%), too strong in 6 of 14, with the right sign in 10 of 11 changes over 0.1 eV. Lone atoms' binding, nearly all on metals, had a median error of 26% (0.53 eV; always guessing the measured median gives 15%), too strong in 21 of 26, with the right sign in 48 of 62 changes over 0.1 eV. Whether the flat cluster of six is the lower gave the observed wetting in 50 of 59 pairs, and wrongly said 'wets' in 9 and 'does not wet' in 0, while guessing that metals alone are wetted gets 50. No nitride, silica or passivated face was among these. A search of twice the effort from another seed, on 25 random pairs of this sort, ended over 0.1 eV lower for 8 of 129 structures and as much higher for 1 (by at most 1.2 eV, or 11% of that one's binding against free atoms). It found 6 forms that the first hadn't, and missed 3. With a denser mesh (and a metal one layer thicker) or a wider sheet, the binding per atom of 12 clusters of four against free atoms moved by at most 0.09 eV (2%). Heaped less flat moved by at most 0.11 eV (10% of its mean size), but for one case whose new search missed the lowest heap, by 2.0 eV.", "energies_eV": {"heaped less flat, for the whole cluster (positive if flat is lower)": {"r²SCAN+rVV10": 1.72, "RPBE": 1.52, "PBEsol": 1.69}, "binding per atom, against lone adatoms": {"r²SCAN+rVV10": 0.47, "RPBE": 0.44, "PBEsol": 0.54}, "binding of the last atom, against a lone adatom": {"r²SCAN+rVV10": 1.08, "RPBE": 1.0, "PBEsol": 1.11}, "energy per atom over the bulk metal": {"r²SCAN+rVV10": 0.94, "RPBE": 0.84, "PBEsol": 0.97}, "binding per atom, against free atoms": {"r²SCAN+rVV10": 5.05, "RPBE": 4.81, "PBEsol": 6.15}, "binding against two clusters, of 2 and 2 atoms": {"r²SCAN+rVV10": 1.48, "RPBE": 1.28, "PBEsol": 1.48}}, "agreement_on_the_sign": {"heaped less flat, for the whole cluster (positive if flat is lower)": "all 3 methods agree", "binding per atom, against lone adatoms": "all 3 methods agree"}, "structures_in_r²SCAN+rVV10": {"surface_cell_ang": [[10.07, 0.0], [-5.04, 8.72]], "flat": {"shape": "planar", "raised_atoms": 0, "distances_between_neighbours_ang": [2.47, 2.47, 2.54, 2.54, 2.92], "each_atom's_nearest_in_the_slab_ang": ["W 2.55, W 2.61", "W 2.63, W 2.63, W 3.02", "W 2.61, W 2.61, W 2.91", "W 2.55, W 2.61"], "heights_over_the_clean_slab's_highest_atom_but_H_ang": [2.11, 2.18, 2.16, 2.11], "largest_move_of_a_slab_atom_but_H_ang": 0.07, "bader_charge_e": -0.34, "atoms'_Hirshfeld_moments_muB": [0.0, 0.0, 0.0, 0.0], "moment_of_the_cell_muB": 0.0, "work_function_eV": 3.52, "binding_within_the_cluster_lifted_off_and_frozen_eV": 6.63, "binding_of_that_frozen_cluster_to_the_slab_eV": 13.55, "distance_to_its_periodic_image_ang": 6.0, "atoms_from_its_middle_ang": ["Mo -0.02 -1.46 -0.03", "Mo -2.02 0.00 0.04", "Mo 2.06 0.00 0.02", "Mo -0.02 1.46 -0.03"], "nearest_slab_atoms_ang": ["W 0.09 0.00 -2.12", "W 2.52 1.48 -2.08", "W 0.02 2.97 -2.16", "W 2.52 -1.48 -2.08", "W 0.02 -2.97 -2.16", "W -2.47 -1.48 -2.09", "W -2.47 1.48 -2.09"]}, "heaped": {"shape": "three-dimensional", "raised_atoms": 1, "distances_between_neighbours_ang": [2.34, 2.34, 2.34, 2.92, 2.92, 2.92], "each_atom's_nearest_in_the_slab_ang": ["W 2.61, W 2.61, W 2.70", "W 2.61, W 2.61, W 2.70", "W 2.61, W 2.61, W 2.70", "W 3.99"], "heights_over_the_clean_slab's_highest_atom_but_H_ang": [2.07, 2.07, 2.07, 3.7], "largest_move_of_a_slab_atom_but_H_ang": 0.08, "bader_charge_e": 0.02, "atoms'_Hirshfeld_moments_muB": [0.4, 0.4, 0.4, 0.5], "moment_of_the_cell_muB": 2.4, "work_function_eV": 3.85, "binding_within_the_cluster_lifted_off_and_frozen_eV": 5.48, "binding_of_that_frozen_cluster_to_the_slab_eV": 12.98, "distance_to_its_periodic_image_ang": 7.7, "atoms_from_its_middle_ang": ["Mo 0.84 1.46 -0.41", "Mo -1.69 0.00 -0.41", "Mo 0.84 -1.46 -0.41", "Mo 0.00 0.00 1.22"], "nearest_slab_atoms_ang": ["W -0.85 1.47 -2.40", "W 1.70 0.00 -2.40", "W -0.85 -1.47 -2.40", "W -3.41 0.00 -2.49", "W 1.70 -2.95 -2.49", "W 1.70 2.95 -2.49"]}}, "lone_adatom": {"binding_against_the_free_atom_eV": {"r²SCAN+rVV10": 4.57, "RPBE": 4.38, "PBEsol": 5.61}, "in_r²SCAN+rVV10": {"each_atom's_nearest_in_the_slab_ang": ["W 2.52, W 2.52, W 2.52"], "heights_over_the_clean_slab's_highest_atom_but_H_ang": [1.89], "largest_move_of_a_slab_atom_but_H_ang": 0.03, "bader_charge_e": -0.06, "atoms'_Hirshfeld_moments_muB": [0.0], "moment_of_the_cell_muB": 0.0, "work_function_eV": 4.2}}, "free_atom's_unpaired_electrons": {"r²SCAN+rVV10": 6.0, "RPBE": 6.0, "PBEsol": 6.0}, "bulk_metal_cohesive_energy_eV": {"r²SCAN+rVV10": 5.99, "RPBE": 5.65, "PBEsol": 7.12}, "clean_slab_in_r²SCAN+rVV10": {"work_function_eV": 5.18}, "other_runs": "Those of the lone adatom, the clean slab and the other references are in this pair's record of two atoms, and each smaller cluster's in its own.", "run_times": ["relaxations with a learned potential, and not DFT, 5 runs (88 atoms): 1 to 23 s each on one shared H100.", "search for a cluster's structures on the learned potential PET-MAD-S v1.6.0 (88 atoms): 421 s on 8 vCPUs (AMD EPYC).", "search for a cluster's structures on the learned potential PET-OMat-S v1.0.0 (88 atoms): 532 s on 8 vCPUs (AMD EPYC).", "r²SCAN+rVV10 points of a first look at a cluster, in the DFT code, 9 runs (88 atoms): 203 to 711 s each on 8 vCPUs (AMD EPYC, Intel Xeon).", "r²SCAN+rVV10 points of a first look at a cluster (first steps chosen on PET-MAD-S v1.6.0, corrected to them), in the DFT code, 5 runs (88 atoms): 425 to 578 s each on 8 vCPUs (AMD EPYC, Intel Xeon).", "r²SCAN+rVV10 points of a first look at a cluster (first steps chosen on PET-OMat-S v1.0.0, corrected to them), in the DFT code (88 atoms): 350 s on 8 vCPUs (AMD EPYC).", "r²SCAN+rVV10 points that relax a cluster (first steps chosen on PET-MAD-S v1.6.0, corrected to them), in the DFT code (88 atoms): 90 s on 8 vCPUs (AMD EPYC).", "r²SCAN+rVV10 points that relax a cluster, with the search for lower states (first steps chosen on PET-MAD-S v1.6.0, corrected to them), in the DFT code (88 atoms): 957 s on 16 vCPUs (AMD EPYC).", "r²SCAN+rVV10 points that relax a cluster, with the search for lower states, in the DFT code, 2 runs (88 atoms): 453 to 636 s each on 16 vCPUs (AMD EPYC, Intel Xeon).", "RPBE points that relax a cluster, with the search for lower states, in the DFT code, 2 runs (88 atoms): 288 to 707 s each on 16 vCPUs (Intel Xeon).", "PBEsol points that relax a cluster, with the search for lower states, in the DFT code, 2 runs (88 atoms): 444 to 519 s each on 16 vCPUs (Intel Xeon).", "r²SCAN+rVV10 single points of a cluster lifted off its slab, with the search for lower states, in the DFT code, 2 runs (4 atoms): 282 to 319 s each on 8 vCPUs (AMD EPYC)."]}